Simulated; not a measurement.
{"series": "Selective deposition: HfCp₂Cl₂ [dichlorobis(cyclopentadienyl)hafnium] on a layer of aniline on each surface", "what_changes": "the surface", "about": "These values are gathered from the members' own records, and the series may have further members that aren't given here. A pair of members is compared in the methods that have both. The methods disagree on it if two put it in opposite orders, each by more than any stated margin, and it's otherwise too close to tell if one is within that margin. Signs are counted likewise. A percentage is null where the mean size is within the margin. Agreement between methods doesn't show that they're right.", "quantities": [{"quantity": "the whole precursor's adsorption energy on the full layer, in eV", "methods_and_checks": ["Plane-wave PAW DFT on slabs in the DFT code. Learned potentials proposed the structures, r²SCAN+rVV10 converged them, and any other method is a single point on those. Energies have no zero-point terms. Each member has the fastest of its searched reactions, by transition-state theory at 250 °C and 10 Pa, so the sort can change along the series. A product can fall back until its by-product leaves, or until a further step uses it up, which is assumed to take a second. An H atom that splits off an arriving molecule on a metal is assumed not to return. The layer is one packing in a small periodic cell, on an ideal slab, and a missing molecule repeats in every cell. A real layer has a range of gaps, and boundaries and dirt, and can spread aside to make room. A co-reactant can also change it, as by hydrolysing a silane's remaining ligands. So these numbers don't say whether a real film grows. No barrier in a layer has been checked against a measurement. Forty cases on layers were searched again, from another seed and with twice the effort. In r²SCAN+rVV10, 76 bound states moved by 0.06 eV on average (5% of the binding), and three were lower by 0.2 to 0.9 eV. 126 reactions' tops moved by 0.15 eV (13% of their mean distance from the gas's level): 12 were lower by 0.2 to 1.3 eV, and 14 higher by 0.2 to 1.0. So the fastest rate at 250 °C moved over a hundredfold on 17 of 75 faces. Both searches share their potentials and their rules for sites, and can miss the same path. These are calculated steps on ideal slabs, and no forecast of whether or where a film grows, even where the methods agree. A rule that we built on such steps called 22 of 50 published cases of selective deposition rightly (44%), where always saying “no selectivity” gets 25."], "members": [{"member": "bare Ru(0001)", "r²SCAN+rVV10": -1.05, "rev-vdW-DF2": -0.82, "optB88-vdW": -1.05}]}, {"quantity": "the energy of the fastest reaction's top on the full layer, from the reactants, in eV"}, {"quantity": "the whole precursor's adsorption energy on the layer with one molecule missing, in eV", "methods_and_checks": ["Plane-wave PAW DFT on slabs in the DFT code. Learned potentials proposed the structures, r²SCAN+rVV10 converged them, and any other method is a single point on those. Energies have no zero-point terms. Each member has the fastest of its searched reactions, by transition-state theory at 250 °C and 10 Pa, so the sort can change along the series. A product can fall back until its by-product leaves, or until a further step uses it up, which is assumed to take a second. An H atom that splits off an arriving molecule on a metal is assumed not to return. The layer is one packing in a small periodic cell, on an ideal slab, and a missing molecule repeats in every cell. A real layer has a range of gaps, and boundaries and dirt, and can spread aside to make room. A co-reactant can also change it, as by hydrolysing a silane's remaining ligands. So these numbers don't say whether a real film grows. No barrier in a layer has been checked against a measurement. Forty cases on layers were searched again, from another seed and with twice the effort. In r²SCAN+rVV10, 76 bound states moved by 0.06 eV on average (5% of the binding), and three were lower by 0.2 to 0.9 eV. 126 reactions' tops moved by 0.15 eV (13% of their mean distance from the gas's level): 12 were lower by 0.2 to 1.3 eV, and 14 higher by 0.2 to 1.0. So the fastest rate at 250 °C moved over a hundredfold on 17 of 75 faces. Both searches share their potentials and their rules for sites, and can miss the same path. These are calculated steps on ideal slabs, and no forecast of whether or where a film grows, even where the methods agree. A rule that we built on such steps called 22 of 50 published cases of selective deposition rightly (44%), where always saying “no selectivity” gets 25."], "members": [{"member": "bare Ru(0001)", "r²SCAN+rVV10": -1.68, "rev-vdW-DF2": -1.3, "optB88-vdW": -1.39}]}, {"quantity": "the energy of the fastest reaction's top on the layer with one molecule missing, from the reactants, in eV"}]}